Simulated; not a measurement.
{"formula": "Mn4Co8Ga3Al", "space_group": "R-3m", "property": "plasma frequency and Fermi velocity", "method": {"name": "r²SCAN", "program": "The DFT code and BoltzTraP2 26.3.1", "known_error": "In our tests on 28 metals, its plasma frequencies missed the measured ones by 13% in the median and were mostly too high, most of all in the magnets Fe and FeSn, at 1.7 and 2.6 times the measured."}, "notes": ["BoltzTraP2 interpolated the bands from 338 irreducible k-points. The sums over the Fermi surface are at 300 K, without spin–orbit coupling. The plasma frequency is Drude's, unscreened. All electrons are taken to have one mean free path λ, which isn't calculated. Correlations that make electrons heavier are left out.", "These are the figures of the magnetic order that is given, and can change much with that order.", "The remaining notes are on the crystal's structure and ground state.", "r²SCAN can give a metal moments that are too large, or that the real one lacks, and can choose the wrong order."], "values": {"plasma_frequency_eV": 3.26, "rms_fermi_velocity_1e5_m_per_s": 3.64, "resistivity_times_mean_free_path_1e-16_ohm_m2": 17.7, "lowest_plasma_frequency_eV": 0.76, "highest_plasma_frequency_eV": 3.96, "resistivity_times_mean_free_path_along_best_axis_1e-16_ohm_m2": 12.1, "resistivity_times_mean_free_path_along_worst_axis_1e-16_ohm_m2": 268, "spin_polarisation_of_current_percent": 2}, "structure": {"cell": {"a": 4.036, "c": 39.598}, "sites": [["Mn", "6c", 0, 0, 0.1265], ["Mn", "6c", 0, 0, 0.3737], ["Co", "6c", 0, 0, 0.0637], ["Co", "6c", 0, 0, 0.1878], ["Co", "6c", 0, 0, 0.3121], ["Co", "6c", 0, 0, 0.4366], ["Ga", "3a", 0, 0, 0], ["Ga", "6c", 0, 0, 0.2499], ["Al", "3b", 0, 0, 0.5]], "relaxed_in": "r²SCAN", "starting_structure": "a guess, made by putting other elements into another crystal's structure, and relaxing or resizing it with learned potentials"}, "ground_state": {"method": "r²SCAN", "program": "dft", "energy_above_hull_meV_per_atom": 0, "magnetic_order": "ferrimagnetic"}, "notes_on_the_results": {"notes": ["The plasma frequency is 3.96 eV in the ab plane and 0.76 along c, with a root mean square of 3.26.", "The resistivity times λ is 12.1 × 10⁻¹⁶ Ω m² in the ab plane and 268 along c, with a harmonic mean of 17.7.", "The mean plasma frequency is 2.29 eV for the spin of the positive moments and 2.32 eV for the spin of the negative moments, which add in squares. In these sums the two spins have 0.18 and 0.17 states per eV and atom, with root-mean-square velocities of 3.56 and 3.74 × 10⁵ m/s. With one relaxation time, the current's spin polarisation is 2%, in favour of the spin of the negative moments.", "The remaining notes are on the crystal's structure and ground state.", "Against the structure on which the magnetic orders were first compared, the lowest one's relaxation shifts atoms by up to 0.05 Å."]}, "run_times": {"this_property": ["r²SCAN single point with band energies, 5 runs (16 atoms, 1,352 k-points, spin-polarised): from 27 s (bands at 49 k-points) to 4.0 min (bands at 320 k-points) on 16 vCPUs, summing to 7.3 min.", "BoltzTraP2, band interpolation and Boltzmann transport, 3 runs (16 atoms, 18 bands): from 4 s (111 irreducible k-points) to 7 s (338 irreducible k-points) on 4 vCPUs (AMD EPYC), summing to 16 s.", "Together these used 2.0 vCPU-hours."]}}